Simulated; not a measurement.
{"film": "amorphous Ga–Zn oxide (Ga:Zn = 1:5)", "defect": "an added O₂ molecule", "series": "O₂ molecules in amorphous Ga–Zn oxide (Ga:Zn = 1:5), from site to site", "method": "Plane-wave PAW DFT in our DFT code, at the one k-point (¼, ¼, ¼) and at the film's own fixed lattice. r²SCAN found the structures, with the middle of a smooth cutoff at 330 eV in the searches and then at 540 eV. HSE06, DD-PBE0 and HISS are single points at those structures, at 510 eV. DD-PBE0 has 1/ε∞ = 0.288 of exact exchange, by the film's calculated ε∞, and HISS is a double range-separated hybrid. An even number of electrons was relaxed without spin, and then tested for a lower magnetic state in r²SCAN, but not in the hybrids. \"HSE06, relaxed\" is no single point, but has each structure converged again in HSE06. At each charge DFT relaxed starting structures about the site. Where a first round of those gave a form of the wanted sort, with an even number of electrons, a learned potential proposed more. The lowest form of that sort was taken, which needn't be the lowest in the cell. Where hops were searched, it then settled, step by step, into any lower minimum that it reaches with its charge kept, either over less than 0.2 eV or, if that minimum is no hop away, by a way no higher than its lowest hop. The film wasn't annealed about it. The two added O stay bonded: as a molecule at 0, a superoxide at −1 and a peroxide at −2. Unlike other even forms, the molecule was relaxed with spin, as a triplet, and has to keep at least 1.4 of its spin of 2 on its own atoms. Two separate added O may lie lower, and so may the charge −4, as two oxide ions. The first starts lay within about 3.5 Å of the chosen O, and were followed wherever they relaxed to. No dispersion correction was added, which would lower a molecule's energy in the film. Its turning and rattling are treated as harmonic vibrations, which is crude in a wide void. A hop moves the defect by over 1.5 Å, or changes which anions are bonded to each other. It keeps its charge all the way, and in r²SCAN has a barrier back of at least 0.15 eV. Ways on which the charge leaves for a band weren't aimed at, and don't count. A hop may only cross the void that it's in, and leaving that can take several times as much, so the lowest doesn't show how mobile it is. It starts beside its cell's widest void, so the barriers to leaving that are probably higher than those between narrower places. Only the triplet's moves to other voids were aimed at, and at most sites only to those in which the molecule has at least 1.6 of its spin. That shuts out narrow voids, and any where it shares its spin with the film's O. A way counts if it keeps 1.4 at every minimum, though it may have less at a saddle. Splitting, or bonding to the film's O as a singlet, may be easier. A hop's barrier is r²SCAN's highest saddle over the start, with no zero-point energy or correction for images. Where it has several, those within 0.1 eV of that one were tested too, and some lower ones, as where its prefactor is large. Its rate adds the waiting time over any of them that lengthens the wait by a quarter or more in some method. An untested one may still be the slowest. A rate is along that one way, and counts no time in any minimum but the start. A hop's end may fall further. A single hop may be undone, so these aren't the activation energies of diffusion. Climbing-image nudged elastic bands (NEBs) ran towards the likeliest neighbouring minima. A saddle was sought at each hump, and any that converged was relaxed down both sides, until saddles, or NEBs with no hump, joined the two ends, or a few rounds had run. The lowest hops found are given, with each sort of end in turn. Rates are from harmonic transition-state theory with quantum modes and no thermal expansion, times Skodje and Truhlar's tunnelling factor for a parabolic barrier. A prefactor is one saddle's rate divided by exp(−barrier/kT), so it includes the zero-point energy, which the barrier leaves out. Every method's rate has r²SCAN's prefactor, in which any other mode within 15 cm⁻¹ of zero counts as 15. The modes are the whole cell's, at the lower cutoff. Structures and charges are r²SCAN's. A way that was still unjoined after a few rounds of NEBs was dropped, unless those put it under every joined hop, in which case more were run. In, Ga and Zn count as bonded to O, F or N within 2.65, 2.35 and 2.5 Å, and to Cl within 0.35 more. Two anions are bonded within 2.1 Å, or 2.3 with Cl. A metal's count of O leaves out an added O₂. Its bond to O is broken or made if it passes that length by 0.15 Å on both sides.", "film's_making": "The film is modelled by 7 cubic, periodic and stoichiometric cells of 150 atoms, with no surface and no hydrogen of their own. A learned potential cooled each from a melt, at 30 K/ps from 1,900 to 700 K, at no pressure. Most compositions were cooled more slowly, but those like this one then tend to crystallise. 1 more of this film's cells was dropped for beginning to crystallise. r²SCAN relaxed the cells to zero pressure, though a cube keeps a shear stress of about 1 GPa, and aged them: it put a vacancy (neutral, and +2) or a proton at each O, or a hydride beside each metal atom, relaxed, undid that and relaxed again, and kept any form that was over 0.04 eV lower with no O–O or metal–metal bond. A wider search can still find lower ones. A sputtered or ALD film isn't made so, and its structure may differ.", "known_errors": "At 14 sites of seven such defects in two compositions, r²SCAN's search was repeated with about twice the starts and paths. Two, of F and Cl in an O's place, found lower starts and hadn't ended. Of the others' 14 lowest barriers, eight stayed within 0.05 eV, and six fell, by 3 to 23%, so a lower hop is often missed. Converged again in cells four times as large, in r²SCAN at the lower cutoff, 13 barriers moved by 0.06 eV (root mean square; 4% of their mean), and one of them by about 20%. Another, which moves 26 atoms, didn't converge there. At the same structures, 94 r²SCAN barriers, none of them O₂'s, differed in VASP by 0.05 eV (root mean square; 4% of their mean), and the oxide ion's by 9%. Against the RPA at the same structures, 131 barriers of F, Cl, N₂ and the oxide ion differed by 8% in r²SCAN, 4% in HSE06, 5% in DD-PBE0 and 14% in HISS (root mean squares, over their mean of 1.3 eV). These defects' prefactors weren't tested, and nor was the harmonic approximation.", "lab_check": "We know of no measured barrier or rate that is surely this defect's, so these values are unchecked.", "cell": {"atoms": "Ga12 Zn60 O78", "side_Å": 12.46, "film's_density_g/cm³": 5.27}, "site": "cell 4, site 113, an O that was chosen beside its cell's widest void", "charges": [{"charge": "0", "start": {"it_is": "a triplet O₂ molecule", "bonds": ["O–O at 1.217 Å"], "its_anions": [{"atom": "O", "its_metals_(and_how_many_O_each_has)": "none", "Bader_charge_e": -0.05, "spin": 0.92}, {"atom": "O", "its_metals_(and_how_many_O_each_has)": "Zn at 2.38 Å (4 O)", "Bader_charge_e": -0.09, "spin": 0.88}]}, "other_charges'_lowest_forms,_with_electrons_at_the_conduction_edge": {"−1": {"away_Å": 0.2, "over_this_start,_with_that_move_but_no_barrier_eV": {"r²SCAN": -0.87, "HSE06": -1.25, "DD-PBE0": -1.7, "HISS": -1.68, "HSE06, relaxed": -1.24}}, "−2": {"away_Å": 0.3, "over_this_start,_with_that_move_but_no_barrier_eV": {"r²SCAN": -1.33, "HSE06": -1.95, "DD-PBE0": -2.85, "HISS": -2.78, "HSE06, relaxed": -1.97}}}, "search": "12 relaxations at neighbouring places, 6 NEBs and 6 saddles, some of which may be the same", "hops": [{"hop": "O₂ moves to another place", "its_move_Å": 4.13, "saddles_on_the_way": 2, "film's_change": {"furthest_move": "O by 4.48 Å", "move_over_0.5_Å": "4 O and 2 Zn", "bonds_broken": "3 Zn–O", "bonds_made": "2 Zn–O"}, "saddle": {"its_unstable_mode_moves_most": "Zn", "bonds": ["O–O at 1.218 Å"], "its_anions": [{"atom": "O", "its_metals_(and_how_many_O_each_has)": "none", "Bader_charge_e": -0.06, "spin": 0.9}, {"atom": "O", "its_metals_(and_how_many_O_each_has)": "none", "Bader_charge_e": -0.13, "spin": 0.81}], "atoms_within_3.5_Å_of_the_moving_O_xyz": "O 0.00 0.00 0.00; O 0.55 -0.22 -1.06; Ga -2.36 -0.56 -0.30; O 2.12 -0.74 1.18; Zn 0.54 -1.61 1.93; O -1.77 0.14 -1.90; O 0.11 2.06 1.60; O -1.81 -1.50 1.21; Ga 0.95 2.77 0.13; O 0.93 2.25 -1.65; Zn -0.57 1.50 -2.56; Ga 2.64 -1.49 -0.43; O -2.97 1.08 0.38; O 1.46 -2.48 -1.54; Zn -1.78 2.30 1.66", "imaginary_wavenumber_cm⁻¹": 61}, "end": {"it_is": "a triplet O₂ molecule", "bonds": ["O–O at 1.210 Å"], "its_anions": [{"atom": "O", "its_metals_(and_how_many_O_each_has)": "none", "Bader_charge_e": -0.06, "spin": 0.89}, {"atom": "O", "its_metals_(and_how_many_O_each_has)": "none", "Bader_charge_e": -0.05, "spin": 0.94}]}, "end_over_the_start_eV": {"r²SCAN": 1.07, "HSE06": 1.05, "DD-PBE0": 1.04, "HISS": 1.08, "HSE06, relaxed": 1.08}, "barrier_eV": {"r²SCAN": 1.62, "HSE06": 1.7, "DD-PBE0": 1.71, "HISS": 1.79, "HSE06, relaxed": 1.71}, "barrier's_range_across_methods": {"eV": 0.17, "percent_of_their_mean": 10}, "zero-point_change_eV": 0.02, "other_saddles_that_slow_it": [{"over_r²SCAN's_highest_eV": {"r²SCAN": -0.1, "HSE06": -0.08, "DD-PBE0": -0.08, "HISS": -0.09}, "imaginary_wavenumber_cm⁻¹": 64, "zero-point_change_eV": 0.02, "prefactor_THz": {"100 °C": 0.11, "250 °C": 0.12, "400 °C": 0.12}}], "rates": {"100 °C": {"prefactor_THz": 0.49, "log10_of_the_rate_per_second": {"r²SCAN": -10.3, "HSE06": -11.4, "DD-PBE0": -11.6, "HISS": -12.6, "HSE06, relaxed": -11.6}, "range_in_decades": 2.3}, "250 °C": {"prefactor_THz": 0.5, "log10_of_the_rate_per_second": {"r²SCAN": -4.1, "HSE06": -4.9, "DD-PBE0": -5.0, "HISS": -5.7, "HSE06, relaxed": -5.0}, "range_in_decades": 1.6}, "400 °C": {"prefactor_THz": 0.5, "log10_of_the_rate_per_second": {"r²SCAN": -0.7, "HSE06": -1.3, "DD-PBE0": -1.4, "HISS": -2.0, "HSE06, relaxed": -1.4}, "range_in_decades": 1.3}}, "notes": ["Its rates count the other saddle given too, while the barrier and the prefactor beside them are those of r²SCAN's highest alone. A height over it is from single points at both saddles, as the search left them, with spin. Relaxed HSE06 takes HSE06's."]}], "notes": ["In r²SCAN, HSE06, DD-PBE0, HISS and relaxed HSE06, another charge's lowest form lies under the top of every hop that was found, so it may sooner change its charge in a film that has free electrons. Doing so in place may take more."]}], "note_on_the_runs": "A run of rough relaxations has up to four, with the time of all and the steps of the longest.", "run_times": ["rough r²SCAN relaxations of a search, in our DFT code, 3 runs (152 atoms): 739 to 1,038 s each on 8 vCPUs (AMD EPYC, Intel Xeon).", "rough r²SCAN bands, with their saddles and descents, in our DFT code, 6 runs (152 atoms): 350 to 7,508 s each on 8 vCPUs (AMD EPYC 9755, Intel Xeon).", "r²SCAN saddle search and single point, in our DFT code (152 atoms): 846 s on 16 vCPUs (Intel Xeon).", "single points in HSE06, DD-PBE0, HISS, with the search for lower states, in our DFT code, 2 runs (152 atoms): 195 to 198 s each on one H100.", "HSE06 saddle search and single point, in our DFT code (152 atoms): 100 s on one H100.", "r²SCAN relaxation and single point, in our DFT code (152 atoms): 697 s on 16 vCPUs (Intel Xeon).", "HSE06 relaxation and single point, in our DFT code (152 atoms): 72 s on one H100.", "the whole cell's rough r²SCAN force constants, by finite differences, in our DFT code, 3 runs (152 atoms): 247 to 260 s each on one H100.", "single points in r²SCAN, HSE06, DD-PBE0, HISS, with the search for lower states, in our DFT code, 3 runs (152 atoms): 193 to 219 s each on one H100.", "single points with the search for lower states, in our DFT code, with no result as it stopped with an error: 2 s on one H100.", "single points in r²SCAN, HSE06, DD-PBE0, HISS, with the search for lower states, in our DFT code (152 atoms): 3,837 s on 32 vCPUs (AMD EPYC)."]}